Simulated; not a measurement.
{"material": "P2₁2₁2₁ As₂O₅(100) on I-42d CuInTe₂(001)", "family": "junctions of semiconductors and insulators", "design": {"substrate": "CuInTe2", "film": "As2O5", "fit": 1}, "method": "One abrupt interface between two stoichiometric slabs in vacuum, at 0 K, with the film strained to the substrate. Indices are on the axes of each space group's standard setting. Each crystal was relaxed beforehand in r²SCAN+rVV10 in VASP. The learned potential PET-MAD ranked its faces and endings, and with D3 chose the arrangement, and but for magnetic metals and some other magnets set the film's thinning and inner displacements and each slab's far face, which DFT holds as they are. r²SCAN+rVV10 in our DFT code (PAW, 480 eV, dipole correction) relaxed up to 6 Å on each side of the interface, and the same atoms of each slab alone, for up to three pairs of endings. The values are those of the pair whose joined cell has the lowest energy in that DFT, once their unlike far faces are allowed for. The joined cells have the same atoms, and what one far face costs more than another is taken from single points of the same method, on slabs as wide as one repeat of the ending, which have those far faces, as the potential relaxed them, under the same top. Band edges are those of the unstrained bulk crystals in HSE06, plus any spin–orbit shift, lined up by the atoms' potentials in each slab's middle, and followed to the interface along any field there. The spin–orbit shifts of CuInTe₂ and As₂O₅ are from r²SCAN in VASP.", "check_against_measurements": {"summary": "The valence offsets were compared with published measurements on 103 pairs, whatever face was measured, and the conduction offsets on 40, many of them derived from measured gaps. They were 0.91 and 0.93 eV off (root mean square). Half of the valence offsets were within 0.38 eV, but 19 missed by over 1 eV, and the worst by 3.9 eV. Sorted afterwards, those with a face that is said to be made neutral by a partly filled plane, or with a warning of a field, did no better than predicting no change, and those with a gap of over 6 eV were about 1.2 eV off. The work and the dipole are unchecked. About a fifth of the library was added after this comparison: most of its magnets, ordered alloys and semimetals, every crystal of over 24 atoms, and those with Pr, Nd or a noble gas.", "properties": {"valence offset": {"bar": "missed, with a mean error in a change of 0.92 eV, against a bar of 0.35 and 1.76 for predicting no change", "least_change_taken_as_resolved": "0.95 eV"}, "conduction offset": {"bar": "missed, with a mean error in a change of 0.70 eV, against a bar of 0.35 and 1.42 for predicting no change", "least_change_taken_as_resolved": "0.95 eV"}}}, "known_limit": "Our DFT code often warns that a k-mesh, which is shifted off Γ, lacks the crystal's symmetry. For 107 bulk crystals with that warning, the HSE06 gaps were within 0.1 eV of VASP's. Its effect on the slabs is untested.", "warnings": ["Only those faces of As₂O₅ that have small cells were tried, so it may have one of lower energy.", "Nothing tests how far the two crystals would react in time, or whether this interface could be grown. Other faces, endings or oxygen contents can give very different values."], "caution": "Some of these results are doubtful; see the notes after them.", "substrate": {"formula": "CuInTe2", "space_group": "I-42d", "lattice_lengths_A": [6.209, 6.209, 12.407], "face": "(001)", "cells_in_the_ending": 1, "outer_planes_before_relaxing": "Te, CuIn at 1.6 Å (the cut goes through a plane of Te₂, and leaves it partly filled, with Te)", "on_the_relaxed_bare_face": "each element's outermost atom lies at a depth of 0.0 Å for Te, 2.0 Å for Cu and 2.1 Å for In", "hse06_gap_eV": 0.83, "r2scan_rvv10_gap_without_spin_orbit_coupling_eV": 0.46, "spin_orbit_coupling_included": true, "bare_ionisation_energy_eV": null, "bare_electron_affinity_eV": null}, "film": {"formula": "As2O5", "space_group": "P2_12_12_1", "lattice_lengths_A": [4.635, 8.477, 8.655], "face": "(100)", "cells_in_the_ending": 1, "outer_planes_before_relaxing": "O, O₂ at 0.8 Å, As₂O at 1.2 Å, O at 1.4 Å (the cut goes through a plane of As₂O₃, and leaves it partly filled, with As₂O₂)", "on_the_relaxed_bare_face": "each element's outermost atom lies at a depth of 0.0 Å for O and 1.2 Å for As", "note": "The lattice lengths are the unstrained crystal's, and the bare levels the strained film's.", "hse06_gap_eV": 3.79, "r2scan_rvv10_gap_without_spin_orbit_coupling_eV": 2.52, "spin_orbit_coupling_included": true, "bare_ionisation_energy_eV": 9.87, "bare_electron_affinity_eV": 6.08}, "fit": "1 cell of As₂O₅(100) on 2 of CuInTe₂(001), in 77.1 Å² and 176 atoms; the film is strained by +3.6% and +1.5% in the plane and −1.4% along its normal", "values": {"valence_offset_eV": -3.43, "conduction_offset_eV": -0.48, "work_of_separation_J_per_m2": null, "shortest_distance_across_A": 2.13, "interface_dipole_eV": null, "alignment": "staggered (type II), with the lower conduction edge in As₂O₅ and the higher valence edge in CuInTe₂"}, "standard_errors": {"valence_offset_eV": 0.2, "conduction_offset_eV": 0.2, "interface_dipole_eV": null}, "definitions": {"valence_offset_eV": "The film's valence edge less the substrate's.", "conduction_offset_eV": "The film's conduction edge less the substrate's.", "work_of_separation_J_per_m2": "The energy to part the interface into two relaxed slabs, with the film still strained.", "shortest_distance_across_A": "The shortest distance between an atom of the substrate and one of the film.", "interface_dipole_eV": "How far joining raises the film's levels against the substrate's, from where a common vacuum level puts them.", "standard_errors": "Rough allowances for tied endings, a field in a slab, charge in r²SCAN's bands or a semimetal's gap on the k-mesh. They aren't statistical, and leave out the method's own error."}, "search": ["CuInTe₂ ends, before relaxing and in one cell of its face, in Te, CuIn at 1.6 Å (the cut goes through a plane of Te₂, and leaves it partly filled, with Te)", "As₂O₅ ends, before relaxing and in one cell of its face, in O, O₂ at 0.8 Å, As₂O at 1.2 Å, O at 1.4 Å (the cut goes through a plane of As₂O₃, and leaves it partly filled, with As₂O₂)", "As₂O₅ is chiral, and the search may have laid it in either hand"], "other_endings": null, "bonding": "shortest distance across 2.13 Å (O–In, the film's atom first); contacts within 1.17 times their covalent radii and 0.7 Å of both atoms' shortest: O–In 3.9 per nm² at 2.13–2.30 Å, As–In 1.3 per nm² at 2.87 Å", "structure": {"cell_A": [[6.209, 6.209, 0.0], [-6.209, 6.209, 0.0], [0.0, 0.0, 60.48]], "symbols": "Te Cu In Te Te Cu In Te Te Cu In Te Te Cu In Te Te Cu In Te Te Cu In Te Te Cu In Te Te Cu In Te Te Cu In Te Te Cu In Te Te Cu In Te Te Cu In Te Te Cu In Te Te Cu In Te Te Cu In Te Te Cu In Te O O O As As O O O O As As O O O O O O As As O O O O As As O O O O O O As As O O O O As As O O O O O O As As O O O O As As O O O O O O As As O O O O As As O O O O O O As As O O O O As As O O O O O O As As O O O O As As O O O O O O As As O O O O As As O O O", "substrate_atoms": 64, "positions_from_the_learned_potential_A": [[1.67, 4.45, 7.84], [0.49, 9.88, 9.87], [2.63, 5.71, 9.96], [-1.47, 10.65, 11.33], [1.56, 1.75, 11.28], [-3.09, 9.3, 12.85], [0.0, 0.04, 12.9], [-1.76, 7.76, 14.42], [1.76, 4.66, 14.42], [3.1, 6.21, 15.97], [-0.0, 9.31, 15.97], [-4.66, 7.55, 17.52], [4.66, 4.87, 17.52], [6.21, 6.21, 19.08], [3.1, 3.1, 19.08], [1.34, 4.66, 20.63], [-1.34, 7.76, 20.63], [-0.0, 9.31, 22.18], [3.1, 6.21, 22.18], [-1.55, 10.65, 23.73], [1.55, 1.76, 23.73], [3.1, 3.1, 25.28], [6.21, 6.21, 25.28], [-1.76, 7.76, 26.83], [1.76, 4.66, 26.83], [3.17, 6.16, 28.33], [-0.01, 9.36, 28.44], [-4.56, 7.69, 29.99], [4.66, 4.96, 29.98], [-0.64, 0.91, 30.99], [-2.99, 9.41, 31.71], [-0.97, 7.85, 32.84], [1.67, 10.66, 7.84], [0.49, 3.67, 9.87], [-3.58, 5.71, 9.96], [-1.47, 4.44, 11.33], [1.56, 7.95, 11.28], [-3.09, 3.09, 12.85], [0.0, 6.25, 12.9], [4.44, 7.76, 14.42], [-4.44, 4.66, 14.42], [-3.1, 6.21, 15.97], [-0.0, 3.1, 15.97], [1.55, 7.55, 17.52], [-1.55, 4.87, 17.52], [-0.0, 6.21, 19.08], [3.1, 9.31, 19.08], [1.34, 10.87, 20.63], [-1.34, 1.55, 20.63], [-0.0, 3.1, 22.18], [-3.1, 6.21, 22.18], [-1.55, 4.44, 23.73], [1.55, 7.97, 23.73], [3.1, 9.31, 25.28], [-0.0, 6.21, 25.28], [4.44, 7.76, 26.83], [-4.44, 4.66, 26.83], [-3.16, 6.25, 28.41], [-0.0, 3.12, 28.42], [1.41, 7.32, 29.73], [-1.94, 4.43, 29.95], [-0.72, 6.41, 30.81], [1.83, 8.26, 32.42], [-1.6, 2.76, 32.39], [-0.04, 7.79, 52.64], [-2.49, 6.48, 51.71], [1.74, 10.61, 51.65], [3.53, 7.01, 51.32], [-0.97, 7.45, 51.38], [-3.69, 7.27, 51.55], [-1.85, 8.69, 50.54], [3.65, 8.68, 50.69], [2.34, 6.33, 50.22], [2.3, 9.78, 50.41], [-3.5, 8.17, 50.01], [5.06, 6.39, 50.47], [-0.23, 6.46, 50.17], [1.07, 8.7, 49.8], [0.85, 1.96, 49.75], [2.64, 3.64, 49.47], [-3.13, 4.45, 49.12], [1.14, 7.05, 49.09], [-0.19, 0.72, 49.19], [-3.01, 7.04, 48.85], [-5.4, 5.6, 48.82], [0.95, 5.38, 48.23], [2.46, 7.63, 47.97], [2.27, 4.36, 47.96], [-3.77, 5.64, 47.93], [-0.16, 7.67, 47.94], [-1.12, 1.32, 47.9], [3.7, 5.23, 47.64], [-2.12, 5.52, 47.12], [1.75, 10.44, 46.99], [1.71, 3.17, 46.92], [3.61, 6.91, 46.82], [-1.14, 6.89, 46.8], [-4.49, 6.79, 46.74], [-2.17, 8.22, 46.5], [3.77, 8.56, 46.02], [2.33, 6.23, 45.74], [2.42, 9.56, 45.71], [-3.82, 8.11, 45.7], [4.94, 6.19, 45.7], [-0.24, 6.27, 45.52], [1.09, 8.56, 45.32], [0.7, 2.06, 44.94], [3.03, 3.37, 44.74], [-3.12, 4.42, 44.58], [1.2, 6.9, 44.52], [-0.26, 0.69, 44.54], [-3.13, 7.02, 44.44], [-5.43, 5.58, 44.22], [1.04, 5.23, 43.73], [2.49, 7.58, 43.46], [2.41, 4.24, 43.43], [-3.78, 5.69, 43.41], [-0.12, 7.61, 43.41], [-1.14, 1.31, 43.24], [3.74, 5.23, 43.04], [-2.09, 5.53, 42.65], [1.79, 10.43, 42.45], [1.73, 3.18, 42.3], [3.62, 6.9, 42.24], [-1.13, 6.9, 42.25], [-4.47, 6.78, 42.15], [-2.17, 8.22, 41.94], [3.77, 8.56, 41.45], [2.33, 6.23, 41.17], [2.42, 9.56, 41.14], [-3.82, 8.11, 41.13], [4.94, 6.19, 41.13], [-0.24, 6.27, 40.95], [1.09, 8.56, 40.75], [0.7, 2.06, 40.37], [3.03, 3.37, 40.17], [-3.12, 4.42, 40.02], [1.2, 6.9, 39.95], [-0.26, 0.69, 39.97], [-3.13, 7.02, 39.87], [-5.43, 5.58, 39.65], [1.07, 5.26, 39.14], [2.47, 7.57, 38.86], [2.41, 4.24, 38.88], [-3.79, 5.71, 38.86], [-0.11, 7.57, 38.77], [-1.15, 1.34, 38.68], [3.79, 5.21, 38.52], [-2.14, 5.56, 38.0], [1.78, 10.48, 37.81], [1.7, 3.25, 37.72], [3.66, 6.87, 37.73], [-1.2, 6.95, 37.67], [-4.53, 6.84, 37.65], [-2.21, 8.27, 37.37], [3.69, 8.49, 36.81], [2.35, 6.08, 36.69], [2.3, 9.47, 36.58], [-3.89, 8.13, 36.6], [4.91, 6.22, 36.53], [-0.45, 6.41, 36.2], [0.98, 8.43, 36.3], [0.64, 2.07, 35.82], [2.94, 3.24, 35.5], [-3.5, 4.13, 35.15], [1.2, 6.67, 35.58], [-0.42, 0.82, 35.32], [-3.24, 6.9, 35.41], [-5.64, 5.72, 34.77], [0.86, 5.0, 34.84], [1.97, 7.26, 34.22], [2.08, 3.98, 34.2], [-3.89, 5.73, 34.32], [4.78, 7.55, 34.13], [3.2, 4.77, 33.22], [1.5, 2.81, 33.13]], "relaxed_positions_A": [[1.67, 4.45, 7.84], [0.49, 9.88, 9.87], [2.63, 5.71, 9.96], [-1.47, 10.65, 11.33], [1.56, 1.75, 11.28], [-3.09, 9.3, 12.85], [0.0, 0.04, 12.9], [-1.76, 7.76, 14.42], [1.76, 4.66, 14.42], [3.1, 6.21, 15.97], [0.0, 9.31, 15.97], [-4.66, 7.55, 17.52], [4.66, 4.87, 17.52], [6.21, 6.21, 19.08], [3.1, 3.1, 19.08], [1.34, 4.66, 20.63], [-1.34, 7.76, 20.63], [0.0, 9.31, 22.18], [3.1, 6.21, 22.18], [-1.55, 10.65, 23.73], [1.55, 1.76, 23.73], [3.1, 3.1, 25.28], [6.21, 6.21, 25.28], [-1.76, 7.76, 26.83], [1.76, 4.66, 26.83], [3.17, 6.16, 28.33], [-0.03, 9.37, 28.44], [-4.61, 7.69, 30.03], [4.67, 5.0, 30.0], [-0.7, 0.97, 31.02], [-2.95, 9.4, 31.68], [-1.0, 7.8, 32.9], [1.67, 10.66, 7.84], [0.49, 3.67, 9.87], [-3.58, 5.71, 9.96], [-1.47, 4.44, 11.33], [1.56, 7.95, 11.28], [-3.09, 3.09, 12.85], [0.0, 6.25, 12.9], [4.44, 7.76, 14.42], [-4.44, 4.66, 14.42], [-3.1, 6.21, 15.97], [0.0, 3.1, 15.97], [1.55, 7.55, 17.52], [-1.55, 4.87, 17.52], [0.0, 6.21, 19.08], [3.1, 9.31, 19.08], [1.34, 10.87, 20.63], [-1.34, 1.55, 20.63], [0.0, 3.1, 22.18], [-3.1, 6.21, 22.18], [-1.55, 4.44, 23.73], [1.55, 7.97, 23.73], [3.1, 9.31, 25.28], [0.0, 6.21, 25.28], [4.44, 7.76, 26.83], [-4.44, 4.66, 26.83], [-3.26, 6.33, 28.35], [-0.01, 3.13, 28.41], [1.42, 7.34, 29.74], [-1.97, 4.5, 29.93], [-0.68, 6.4, 30.84], [1.76, 8.36, 32.38], [-1.67, 2.9, 32.33], [-0.03, 7.79, 52.64], [-2.48, 6.48, 51.71], [1.75, 10.61, 51.65], [3.54, 7.0, 51.32], [-0.95, 7.45, 51.38], [-3.68, 7.27, 51.55], [-1.84, 8.68, 50.53], [3.66, 8.68, 50.68], [2.36, 6.32, 50.22], [2.31, 9.77, 50.41], [-3.49, 8.17, 50.0], [5.07, 6.38, 50.46], [-0.22, 6.46, 50.17], [1.08, 8.7, 49.8], [0.87, 1.96, 49.75], [2.66, 3.64, 49.47], [-3.11, 4.45, 49.12], [1.16, 7.04, 49.09], [-0.18, 0.72, 49.18], [-2.99, 7.04, 48.85], [-5.38, 5.6, 48.82], [0.97, 5.38, 48.23], [2.47, 7.63, 47.97], [2.28, 4.36, 47.96], [-3.76, 5.63, 47.93], [-0.15, 7.67, 47.93], [-1.1, 1.31, 47.9], [3.72, 5.23, 47.64], [-2.1, 5.51, 47.12], [1.76, 10.43, 46.98], [1.72, 3.16, 46.92], [3.62, 6.9, 46.82], [-1.13, 6.89, 46.8], [-4.47, 6.79, 46.73], [-2.15, 8.21, 46.5], [3.79, 8.56, 46.02], [2.34, 6.22, 45.74], [2.43, 9.56, 45.71], [-3.81, 8.11, 45.69], [4.96, 6.18, 45.69], [-0.23, 6.27, 45.52], [1.1, 8.56, 45.31], [0.71, 2.05, 44.94], [3.05, 3.37, 44.74], [-3.11, 4.41, 44.58], [1.21, 6.9, 44.52], [-0.24, 0.68, 44.54], [-3.11, 7.02, 44.44], [-5.41, 5.57, 44.22], [1.06, 5.23, 43.73], [2.5, 7.57, 43.46], [2.42, 4.23, 43.43], [-3.76, 5.69, 43.41], [-0.11, 7.61, 43.4], [-1.13, 1.31, 43.24], [3.75, 5.23, 43.03], [-2.07, 5.52, 42.65], [1.8, 10.43, 42.45], [1.74, 3.18, 42.3], [3.64, 6.89, 42.24], [-1.11, 6.89, 42.25], [-4.46, 6.77, 42.14], [-2.15, 8.21, 41.93], [3.79, 8.56, 41.45], [2.34, 6.22, 41.17], [2.43, 9.56, 41.14], [-3.81, 8.11, 41.13], [4.96, 6.18, 41.13], [-0.23, 6.27, 40.95], [1.1, 8.56, 40.75], [0.71, 2.05, 40.37], [3.05, 3.37, 40.17], [-3.11, 4.41, 40.01], [1.21, 6.9, 39.95], [-0.24, 0.68, 39.97], [-3.11, 7.02, 39.87], [-5.41, 5.57, 39.65], [1.08, 5.26, 39.16], [2.49, 7.57, 38.87], [2.43, 4.24, 38.87], [-3.78, 5.71, 38.84], [-0.1, 7.56, 38.79], [-1.15, 1.34, 38.71], [3.79, 5.21, 38.53], [-2.11, 5.57, 38.02], [1.81, 10.47, 37.83], [1.7, 3.24, 37.74], [3.66, 6.86, 37.71], [-1.18, 6.96, 37.66], [-4.52, 6.84, 37.67], [-2.2, 8.28, 37.39], [3.71, 8.5, 36.84], [2.35, 6.1, 36.7], [2.32, 9.47, 36.58], [-3.89, 8.14, 36.59], [4.93, 6.22, 36.58], [-0.42, 6.41, 36.22], [1.0, 8.45, 36.31], [0.65, 2.05, 35.84], [2.94, 3.26, 35.53], [-3.42, 4.14, 35.2], [1.22, 6.68, 35.54], [-0.41, 0.8, 35.32], [-3.22, 6.9, 35.44], [-5.61, 5.66, 34.89], [0.9, 5.02, 34.83], [2.0, 7.31, 34.21], [2.12, 3.98, 34.19], [-3.89, 5.71, 34.36], [4.84, 7.49, 34.1], [3.26, 4.76, 33.24], [1.53, 2.8, 33.16]], "largest_force_eV_per_A": 0.089}, "notes_on_the_results": {"warnings": ["The slab of CuInTe₂ carries a field, by which its levels are put 0.14 eV higher at the interface than in its middle. The values are less sure for that.", "CuInTe₂'s bare levels, and so the dipole, are those of its partly filled plane, and may be far from a real surface's. So may the line-up, where the crystals hardly bond.", "The slab of As₂O₅ carries a field, by which its levels are put 0.15 eV lower at the interface than in its middle. The values are less sure for that.", "As₂O₅'s bare levels, and so the dipole, are those of its partly filled plane, and may be far from a real surface's. So may the line-up, where the crystals hardly bond.", "In r²SCAN's narrower gaps the two crystals' bands overlap, so charge that passes between them may make the offsets too small.", "The joined cell has rearranged, moving an atom of In in CuInTe₂ by 1.9 Å, and another search could end elsewhere.", "The comparison with measurements ranked the pairs of endings by their works of separation less the learned potential's costs of cutting their faces, and wasn't repeated with this ranking."], "why_null": "Values of bare_ionisation_energy_eV, bare_electron_affinity_eV, work_of_separation_J_per_m2, interface_dipole_eV and other_endings that aren't known to be sound are left out."}, "run_times": ["structure search with the learned potential PET-MAD and D3 (176 atoms): 1,453 s on 16 vCPUs (AMD EPYC).", "r²SCAN+rVV10 potentials and edges of a bulk crystal in our DFT code, 2 runs (8 to 28 atoms): 7 to 23 s each on 16 vCPUs (AMD EPYC, Intel Xeon).", "HSE06 band edges of a bulk crystal in our DFT code (8 atoms): 14 s on 16 vCPUs (AMD EPYC).", "HSE06 band edges of a bulk crystal in our DFT code (28 atoms): 14 s on 60 vCPUs (AMD EPYC).", "r²SCAN+rVV10 relaxation of a slab in our DFT code, 5 runs (64 to 176 atoms): 71 to 1,990 s each on 16 vCPUs (AMD EPYC, Intel Xeon).", "r²SCAN+rVV10 single point of a slab in our DFT code, 2 runs (176 atoms): 293 to 399 s each on 60 vCPUs (Intel Xeon).", "r²SCAN+rVV10 single point of a slab in our DFT code, 3 runs (64 to 112 atoms): 89 to 237 s each on 16 vCPUs (AMD EPYC, Intel Xeon).", "r²SCAN+rVV10 single points of two or three slabs that differ in their far faces, for the ranking, in our DFT code (112 to 140 atoms): 394 s on 16 vCPUs (Intel Xeon).", "HSE06 band edges of CuInTe₂, at listed points and over the zone, in our DFT code (8 atoms): 18 s on 16 vCPUs (AMD EPYC).", "HSE06 band edges of As₂O₅, at listed points and over the zone, in our DFT code (28 atoms): 21 s on 16 vCPUs (AMD EPYC)."]}